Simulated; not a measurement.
{"formula": "La2YTaO7", "space_group": "Cmcm", "property": "effective masses", "method": {"name": "r²SCAN without spin–orbit coupling or phonons, as the bare bands' conductivity masses, averaged over each edge's carriers at 300 K", "program": "The DFT code and BoltzTraP2 26.3.1", "known_error": "In our tests against HSE06 with spin–orbit coupling, r²SCAN's mean masses were 8% off for the electrons of 12 semiconductors and 13% off for the holes of nine, which were mostly too light."}, "notes": ["A carrier's mass is the harmonic mean over directions.", "The distance to the next band is the least at one k-point, among the states within 0.1 eV of the edge.", "Spin–orbit coupling on its heavy atoms can change the masses markedly.", "Coordinates of k are in the reciprocal axes of the conventional cell.", "The remaining notes are on the crystal's structure and ground state.", "In a wide-gap oxide of Ti, V, Nb, Ta, Mo or W, the gap in r²SCAN is typically 0 to 15% below the measured edge of absorption, by our tests."], "caution": "Some of these results are doubtful; see the notes after them.", "structure": {"cell": {"a": 7.59, "b": 11.022, "c": 7.685}, "sites": [["La", "8g", 0.2345, 0.2666, 0.25], ["Y", "4a", 0, 0, 0], ["Ta", "4b", 0, 0.5, 0], ["O", "4c", 0, 0.1272, 0.25], ["O", "4c", 0, 0.4479, 0.25], ["O", "4c", 0, 0.88, 0.25], ["O", "16h", 0.1932, 0.3803, 0.5274]], "relaxed_in": "r²SCAN", "starting_structure": "a guess, made by putting other elements into another crystal's structure, and relaxing or resizing it with learned potentials"}, "values": {"electron_mass_mₑ": 2.2, "electron_masses_by_direction_mₑ": {"along c": 0.97, "along b": 4.9, "along a": 8.2}, "electron_density_of_states_mass_mₑ": 5.5, "effective_density_of_conduction_states_at_300_K_per_cm3": 3.2e+20, "conduction_bottom_at": "zone-boundary point k = (0.5, 0.5, 0)", "distance_to_the_next_conduction_band_eV": 0.06, "hole_mass_mₑ": 2.6, "hole_masses_by_direction_mₑ": {"along a": 1.4, "along b": 3.7, "along c": 6.9}, "hole_density_of_states_mass_mₑ": 3.9, "effective_density_of_valence_states_at_300_K_per_cm3": 1.9e+20, "valence_top_at": "zone-boundary point k = (0, 1, 0)", "distance_to_the_next_valence_band_eV": 0.0}, "ground_state": {"method": "r²SCAN", "program": "dft", "energy_above_hull_meV_per_atom": 79, "magnetic_order": "none"}, "notes_on_the_results": {"notes": ["With spin–orbit coupling the conduction bottom is at Γ, so the electrons' masses may differ from these."]}, "run_times": {"this_property": ["r²SCAN single point with band energies, 5 runs (22 atoms, 36 k-points): from 9 s (bands at 39 k-points) to 40 s (bands at 320 k-points) on 16 vCPUs (AMD EPYC), summing to 2.1 min.", "r²SCAN single point with band energies (22 atoms, 36 k-points, bands at 1 k-point): 21 s on 4 vCPUs (AMD EPYC).", "BoltzTraP2, band interpolation and Boltzmann transport (22 atoms, 8 bands, 496 irreducible k-points): 7 s on 4 vCPUs (Intel Xeon).", "Together these used 35 vCPU-minutes."]}}